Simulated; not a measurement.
{"series": "Adsorption of H2S and the thiols, RSH, on a free monolayer of MoS₂, beyond DFT", "what_changes": "the group R", "about": "These values are gathered from the members' own records, and the series may have further members that aren't given here. A pair of members is compared in the methods that have both. The methods disagree on it if two put it in opposite orders, each by more than any stated margin, and it's otherwise too close to tell if one is within that margin. Signs are counted likewise. A percentage is null where the mean size is within the margin. Agreement between methods doesn't show that they're right.", "quantities": [{"quantity": "adsorption energy, in eV", "methods_and_checks": ["Plane-wave PAW DFT, with one adsorbate in a periodic slab's cell. A learned potential proposed the poses, r²SCAN+rVV10 relaxed the best, and the other functionals took its lowest structure, which they relaxed again on metals and left as it was elsewhere, so another form may be lower in them. Each value is for the lowest structure found in which the adsorbate stays whole, counted from the clean slab and the free adsorbate, and is negative for binding. A member that reacted in every start, or in effect in its lowest structure, is missing. Reactions weren't searched for and no barrier was calculated, so a member with no remark on a lower product may be only metastable too. Members can also differ in their cell, as each one's coverage shows, and unlike surfaces in their slab's thickness and in how fully they're ended. The methods beyond DFT are single points on r²SCAN+rVV10's structures. The RPA takes the whole slab and PBEsol's orbitals, and rSE adds renormalised single excitations. A CCSD(T)-corrected value is RPA+rSE's on the slab, or failing that r²SCAN+rVV10's, plus CCSD(T)'s difference from it on a capped cluster."], "members": [{"member": "H2S", "note": "0.7 per nm²; no bond to the surface; in r²SCAN+rVV10 its class is unchecked against measurements; in RPA+rSE its class is unchecked against measurements", "RPA+rSE": -0.17, "RPA": -0.11, "r²SCAN+rVV10": -0.16, "rev-vdW-DF2": -0.17, "RPBE-D3": -0.18, "HSE06-D3": -0.25, "ωB97M-V": -0.19}, {"member": "EtSH", "note": "0.7 per nm²; no bond to the surface; in r²SCAN+rVV10 its class is unchecked against measurements; in RPA+rSE its class is unchecked against measurements", "RPA+rSE": -0.35, "RPA": -0.25, "r²SCAN+rVV10": -0.33, "rev-vdW-DF2": -0.33, "RPBE-D3": -0.38, "HSE06-D3": -0.48, "ωB97M-V": -0.39}], "agreement": {"margin": 0.05, "all methods": {"on_each_member's_sign": {"agree": 2, "disagree": 0}, "on_each_pair's_order": {"agree": 1, "disagree": 0}}, "RPA against RPA+rSE": {"on_each_member's_sign": {"agree": 2, "disagree": 0}, "on_each_pair's_order": {"agree": 1, "disagree": 0}, "mean_difference": 0.08, "mean_absolute_difference_as_percent_of_the_mean_size": 30.8, "mean_absolute_difference_in_changes_between_members_as_percent_of_their_mean_size": 22.2}, "r²SCAN+rVV10 against RPA+rSE": {"on_each_member's_sign": {"agree": 2, "disagree": 0}, "on_each_pair's_order": {"agree": 1, "disagree": 0}, "mean_difference": 0.015, "mean_absolute_difference_as_percent_of_the_mean_size": 5.8, "mean_absolute_difference_in_changes_between_members_as_percent_of_their_mean_size": 5.6}, "rev-vdW-DF2 against RPA+rSE": {"on_each_member's_sign": {"agree": 2, "disagree": 0}, "on_each_pair's_order": {"agree": 1, "disagree": 0}, "mean_difference": 0.01, "mean_absolute_difference_as_percent_of_the_mean_size": 3.8, "mean_absolute_difference_in_changes_between_members_as_percent_of_their_mean_size": 11.1}, "RPBE-D3 against RPA+rSE": {"on_each_member's_sign": {"agree": 2, "disagree": 0}, "on_each_pair's_order": {"agree": 1, "disagree": 0}, "mean_difference": -0.02, "mean_absolute_difference_as_percent_of_the_mean_size": 7.7, "mean_absolute_difference_in_changes_between_members_as_percent_of_their_mean_size": 11.1}, "HSE06-D3 against RPA+rSE": {"on_each_member's_sign": {"agree": 2, "disagree": 0}, "on_each_pair's_order": {"agree": 1, "disagree": 0}, "mean_difference": -0.105, "mean_absolute_difference_as_percent_of_the_mean_size": 40.4, "mean_absolute_difference_in_changes_between_members_as_percent_of_their_mean_size": 27.8}, "ωB97M-V against RPA+rSE": {"on_each_member's_sign": {"agree": 2, "disagree": 0}, "on_each_pair's_order": {"agree": 1, "disagree": 0}, "mean_difference": -0.03, "mean_absolute_difference_as_percent_of_the_mean_size": 11.5, "mean_absolute_difference_in_changes_between_members_as_percent_of_their_mean_size": 11.1}}}]}